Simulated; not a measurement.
{"formula": "Nb2NiSe5", "space_group": "Cmcm", "property": "Bader charges", "method": {"name": "r²SCAN+rVV10, with Bader's analysis of the density", "program": "our DFT code", "known_error": "In our tests on over 100 crystals, our DFT code's and VASP's mean charges of an element differed by 0.01 e in the median, and by about 0.3 e at most, in perchlorates, where our DFT code's match a calculation with all the electrons."}, "notes": ["Sites are numbered by element in the order of the structure's list, and are given only where an element's atoms differ by 0.05 e or more.", "A Bader charge is not an oxidation state: in a salt it's usually smaller, and in an alloy it also counts how the atoms share the space.", "Our own script averages the atoms' charges, and gives any maximum of the density on a bond between two like atoms of a non-metal or metalloid to those atoms.", "Electrons between the atoms, as in an electride, count as an atom's unless the density has a maximum there."], "values": {"mean_charges_e": {"Ni": 0.09, "Nb": 1.66, "Se": -0.68}, "charges_of_unlike_sites_e": {"Se1": -0.62, "Se2": -0.6, "Se3": -0.79}, "mean_basin_volumes_Å3": {"Ni": 12.2, "Nb": 13.0, "Se": 27.6}}, "structure": {"cell": {"a": 3.479, "b": 12.899, "c": 15.728}, "sites": [["Ni", "4c", 0, 0.2057, 0.25], ["Nb", "8f", 0, 0.2746, 0.6101], ["Se", "4c", 0, 0.8286, 0.25], ["Se", "8f", 0, 0.0849, 0.1413], ["Se", "8f", 0, 0.3572, 0.047]], "relaxed_in": "r²SCAN+rVV10", "starting_structure": "a guess, made by putting other elements into another crystal's structure, and relaxing or resizing it with learned potentials"}, "ground_state": {"method": "r²SCAN+rVV10", "program": "our DFT code", "energy_above_hull_meV_per_atom": 20, "magnetic_order": "none"}, "run_times": {"this_property": ["Our DFT code, r²SCAN+rVV10 single point with Bader charges (16 atoms, 324 k-points): 31 s on 16 vCPUs (AMD EPYC)."]}}